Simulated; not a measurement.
{"formula": "LaAsSe", "space_group": "Cmce", "property": "orbital make-up of the electronic states", "method": {"name": "r²SCAN+rVV10, with Löwdin's projections of the states", "program": "our DFT code", "known_error": "In our tests on 61 crystals, our DFT code and VASP agreed within 0.05 eV on a centre and 1 point on a share nine times in ten, but another choice of orbitals often changes a share by 10 to 60% of itself, and typically moves a centre by 0.1 eV, or by 0.3 for an early metal's d and 0.7 for a metal's p."}, "notes": ["Our DFT code projects the states on free atoms' orbitals, made orthogonal by Löwdin's method, and our own script averages over energy, so counts and shares are approximate.", "A shell's centre is the mean energy of the middle 80% of its filled states, over all its element's atoms, and its marks are the means around their 10% and 90% points. Its count includes its share of the bonds, so a formally empty shell has one too.", "Energies are from the Fermi level, and states are counted down to −12 eV, or −17 for La 5d, As 4s, As 4p and Se 4p. A shell may have gaps between its marks, so its centre is a mean and needn't be a level. Weight in a distant band can pull a mark far out, and the centre too.", "Densities of states are of both spins, and are converged to about 5%, except beside narrow peaks and in dips. Those at the Fermi level are averaged over about 0.1 eV, so beside a steep edge they take in its tail.", "The rest of the states lies in shells that aren't named, such as most elements' outer s, or in no orbital, as between the atoms. Most metals' empty p shells aren't projected on, so their neighbours' counts and shares take in part of that weight.", "The d shell of La is wide enough to take in part of the neighbours' states, so its weight in the filled states and at the Fermi level can be too high.", "The f shell of La is empty in the free atom, so its count is mixed in from other states, and its weight in the filled states and at the Fermi level depends much on the projection.", "These states are calculated without spin–orbit coupling, which would split Se 4p."], "caution": "The crystal's structure or ground state is in some doubt; see the notes after the results.", "structure": {"cell": {"a": 5.831, "b": 5.764, "c": 18.168}, "sites": [["La", "8f", 0, 0.2403, 0.1412], ["As", "8d", 0.287, 0, 0], ["Se", "8f", 0, 0.2421, 0.3139]], "relaxed_in": "r²SCAN+rVV10", "starting_structure": "a guess, made by putting other elements into another crystal's structure, and relaxing or resizing it with learned potentials"}, "values": {"filled_shells": {"La 5d": {"electrons_per_atom": 1.9, "centre_eV": null, "lower_mark_eV": null, "upper_mark_eV": -0.9}, "La 4f": {"electrons_per_atom": 0.2, "centre_eV": -1.58, "lower_mark_eV": -3.7, "upper_mark_eV": -0.5}, "As 4s": {"electrons_per_atom": 1.7, "centre_eV": -10.28, "lower_mark_eV": -12.3, "upper_mark_eV": -6.1}, "As 4p": {"electrons_per_atom": 3.4, "centre_eV": null, "lower_mark_eV": null, "upper_mark_eV": -0.7}, "Se 4p": {"electrons_per_atom": 4.6, "centre_eV": -2.28, "lower_mark_eV": -3.6, "upper_mark_eV": -1.1}}, "states_at_the_fermi_level_per_eV_per_atom": 0.001, "mean_states_per_eV_per_atom_in_ranges_from_the_fermi_level": {"−1.5 to 0 eV": 0.62, "−0.3 to 0 eV": null, "0 to 0.3 eV": null, "0 to 1.5 eV": 0.13}, "shares_at_the_fermi_level_percent": {"Se 4p": 43, "As 4p": 37, "La 5d": 12, "La 4f": 5, "As 4s": 1, "the rest": 2}, "states_at_the_fermi_level_per_eV_per_atom_of_its_element": {"La 5d": 0.0, "La 4f": 0.0, "As 4s": 0.0, "As 4p": 0.001, "Se 4p": 0.001}}, "ground_state": {"method": "r²SCAN+rVV10", "program": "our DFT code", "energy_above_hull_meV_per_atom": 20, "magnetic_order": "none"}, "notes_on_the_results": {"notes": ["Part of La 5d lies far down, among the s bands, which pull its lower mark down to −11.3 eV, and can pull its centre too, which comes out at −3.20 eV, so neither is given as a value.", "Part of As 4p lies far down, among the s bands, which pull its lower mark down to −6.8 eV, and can pull its centre too, which comes out at −2.48 eV, so neither is given as a value.", "No value is given for the mean density of states from 0 to 0.3 eV, since the k-mesh may be too coarse for it.", "No mean is given from −0.3 to 0 eV, since so many states lie near the range's far end that the table's steps of 0.05 eV, with a slight error in the Fermi level, could change it by over a tenth.", "Within 1.5 eV of the Fermi level the density of states, per eV and atom and averaged over about 0.1 eV, is highest (1.19) at −1.45 eV. Unaveraged, it is under 0.002, as in a gap or a very light band, from about −0.23 to +0.28 eV.", "The remaining notes are on the crystal's structure and ground state.", "The crystal lies 20 meV per atom above another structure of this formula, one built by analogy with a form of CeAsSe, in space group Pnma.", "The ground state's bands, in r²SCAN+rVV10, touch or overlap only slightly, and that functional can close a real gap."]}, "run_times": {"this_property": ["Our DFT code, r²SCAN+rVV10 single point with density of states (12 atoms, 147 k-points, 1,024-point k-mesh for the density of states): 56 s on 16 vCPUs (Intel Xeon)."]}}